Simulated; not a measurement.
{"series": "Grain boundaries in ZrN (rock salt): symmetric tilt about [-111]", "what_changes": "the tilt angle, which is 0° on (110)", "about": "These values are gathered from the members' own records, and the series may have further members that aren't given here. A pair of members is compared in the methods that have both. The methods disagree on it if two put it in opposite orders, each by more than any stated margin, and it's otherwise too close to tell if one is within that margin. Signs are counted likewise. A percentage is null where the mean size is within the margin. Agreement between methods doesn't show that they're right.", "quantities": [{"quantity": "the boundary's energy, in J/m²", "methods_and_checks": ["DFT at 0 K in the DFT code, on the lowest form that a search with potentials found, but for any that was set aside. r²SCAN relaxed it, and PBEsol and RPBE are single points, scaled to their own bulk volumes. The boundary has the crystal's own composition. The parted faces keep the boundary's repeat, with no larger reconstruction, and may keep part of the boundary. A larger repeat or a further search may find a weaker cut. Our energies of conducting compounds' boundaries have no lab check, as we found no usable measurement."], "members": [{"member": "38.2°, Σ7 (321)[-111] symmetric tilt boundary", "r²SCAN": 2.293, "PBEsol": 2.509, "RPBE": 2.087}, {"member": "60.0°, Σ3 (112)[1-10] symmetric tilt boundary", "r²SCAN": 2.204, "PBEsol": 2.431, "RPBE": 2.046}], "agreement": {"margin": 0.02, "all methods": {"on_each_member's_sign": {"agree": 2, "disagree": 0}, "on_each_pair's_order": {"agree": 1, "disagree": 0}}, "PBEsol against r²SCAN": {"on_each_member's_sign": {"agree": 2, "disagree": 0}, "on_each_pair's_order": {"agree": 1, "disagree": 0}, "mean_difference": 0.221, "mean_absolute_difference_as_percent_of_the_mean_size": 9.9, "mean_absolute_difference_in_changes_between_members_as_percent_of_their_mean_size": 12.4}, "RPBE against r²SCAN": {"on_each_member's_sign": {"agree": 2, "disagree": 0}, "on_each_pair's_order": {"agree": 1, "disagree": 0}, "mean_difference": -0.182, "mean_absolute_difference_as_percent_of_the_mean_size": 8.1, "mean_absolute_difference_in_changes_between_members_as_percent_of_their_mean_size": 53.9}}}, {"quantity": "the work of separation, in J/m²", "methods_and_checks": ["DFT at 0 K in the DFT code, on the lowest form that a search with potentials found, but for any that was set aside. r²SCAN relaxed it, and PBEsol and RPBE are single points, scaled to their own bulk volumes. The boundary has the crystal's own composition. The parted faces keep the boundary's repeat, with no larger reconstruction, and may keep part of the boundary. A larger repeat or a further search may find a weaker cut. Our energies of conducting compounds' boundaries have no lab check, as we found no usable measurement."], "members": [{"member": "38.2°, Σ7 (321)[-111] symmetric tilt boundary", "r²SCAN": 2.7, "PBEsol": 2.91, "RPBE": 2.03}, {"member": "60.0°, Σ3 (112)[1-10] symmetric tilt boundary", "r²SCAN": 2.76, "PBEsol": 3.0, "RPBE": 2.07}], "agreement": {"margin": 0.04, "all methods": {"on_each_member's_sign": {"agree": 2, "disagree": 0}, "on_each_pair's_order": {"agree": 0, "disagree": 0, "too_close_to_tell": 1}}, "PBEsol against r²SCAN": {"on_each_member's_sign": {"agree": 2, "disagree": 0}, "on_each_pair's_order": {"agree": 1, "disagree": 0}, "mean_difference": 0.225, "mean_absolute_difference_as_percent_of_the_mean_size": 8.2, "mean_absolute_difference_in_changes_between_members_as_percent_of_their_mean_size": 50.0}, "RPBE against r²SCAN": {"on_each_member's_sign": {"agree": 2, "disagree": 0}, "on_each_pair's_order": {"agree": 0, "disagree": 0, "too_close_to_tell": 1}, "mean_difference": -0.68, "mean_absolute_difference_as_percent_of_the_mean_size": 24.9, "mean_absolute_difference_in_changes_between_members_as_percent_of_their_mean_size": 33.3}}}, {"quantity": "the excess volume, in Å³/Å²", "methods_and_checks": ["DFT at 0 K in the DFT code, on the lowest form that a search with potentials found, but for any that was set aside. r²SCAN relaxed it, and PBEsol and RPBE are single points, scaled to their own bulk volumes. The boundary has the crystal's own composition. The parted faces keep the boundary's repeat, with no larger reconstruction, and may keep part of the boundary. A larger repeat or a further search may find a weaker cut. Our energies of conducting compounds' boundaries have no lab check, as we found no usable measurement."], "members": [{"member": "38.2°, Σ7 (321)[-111] symmetric tilt boundary", "r²SCAN": 0.5}, {"member": "60.0°, Σ3 (112)[1-10] symmetric tilt boundary", "r²SCAN": 0.45}]}]}